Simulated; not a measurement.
{"series": "Thermal ALD on hexagonal MoSi₂(10-11) with SiCl4 and then H2", "what_changes": "the metal's precursor", "about": "These values are gathered from the members' own records, and the series may have further members that aren't given here. A pair of members is compared in the methods that have both. The methods disagree on it if two put it in opposite orders, each by more than any stated margin, and it's otherwise too close to tell if one is within that margin. Signs are counted likewise. A percentage is null where the mean size is within the margin. Agreement between methods doesn't show that they're right.", "quantities": [{"quantity": "the lowest temperature at which the precursor by itself goes on depositing its metal, or a carbide, nitride, oxide or phosphide of it, in K", "methods_and_checks": ["Our own mean-field simulations of thermal ALD on one face of the film, every 25 °C from 50 to 650 °C, with rate constants from plane-wave DFT: rev-vdW-DF2's structures and vibrations, and each functional's single points. Doses are 10 Pa of the precursor for 2 s and 100 Pa of each co-reactant for 10 s. optB88-vdW is close kin to rev-vdW-DF2, and RPBE has no dispersion, which can give a molecule a false barrier to landing. The model has only the film's own surface and buries free carbon only where a quantity says so, so it can miss the decomposition that ends a real window. It assumes that by-products never return, so that an uphill cycle can run, that a dose of Si or B limits itself, and that just one layer of a compound film can react in a cycle, and mixes freely. It also assumes that H and a co-reactant's own species don't crowd the precursor's, though in DFT's layers they do. Many windows rest on that, so a note gives rev-vdW-DF2's value with shared crowding where it differs. Each cycle has its own list of steps, whose choice can change a carbon-bearing precursor's growth hundreds of times, and decide whether there is any. A full layer can jam, since a step's products need their whole size in it, which can give a false lack of growth. Growth can be very sensitive to those sizes: making one residue 7% smaller cut one cycle's a hundredfold, and giving fragments that differ only in H their own sizes, in place of one, moved some onsets by over 200 K, in several functionals alike. Growth counts as the film's where it's near its composition, the precursor doesn't go on depositing with its residues, and no one foreign solid stays favoured, with over one atom a nm² of its foreign elements on the face, through all the doses (in unlimited growth, the precursor's) of the last cycle, or of most of the last ones where they swing. One usually is after some dose, so a real film may be impure. Growth doesn't count as self-limited where a longer dose of the precursor, or of a co-reactant with Al or Zn, was found to raise the deposit steeply, to several layers. All four functionals put every checked deposition from a halide, a carbonyl or RuO4 too far uphill, by about half of its enthalpy's mean size, so a lack of growth, or etching, may be false even where they agree. This model missed our pass mark against published processes (70% of each outcome right, and temperatures within 50 K, better than guessing their median and 75% in order). So did an earlier version, whose cases guided its changes. It ran at its own doses, on flat faces, and is fitted to no case, but wasn't built blind to any. Growth counted, self-limited or not, at any temperature that the paper tried, unless one foreign solid stayed favoured. The figures are rev-vdW-DF2's. Its new cases are too few for a pass. Of 6 processes that grew the metal, it grew it in 3, but all of those are just old cases with one more dose. In 6 that grew an oxide or a nitride, it grew no metal, but nothing else either. For 7 precursors, its temperatures of decomposition were a mean 219 K from the published ones (42% of the absolute temperature; +162 K with its sign), or 120 K (23%; +40 K) if their carbon can become graphite, against 85 K for guessing their median. Many of the published ones are only upper bounds, and one is disputed. On the old cases, which are no test of the changes, it grew the metal in 19 of the 24 that did (RPBE in 4, and rev-vdW-DF2 in 2 if every adsorbate crowds every other), and wrongly in 3 of the 11 that didn't. It was off by 78 K (16%; +58 K) in 18 lowest reported temperatures of growth, against 47 K for guessing, and by 267 K (50%; +255 K) in 8 of decomposition, or 126 K (24%; +37 K) with graphite, against 86 K. Temperatures outside 50 to 650 °C count as those ends, and without graphite 9 of the 15 precursors didn't decompose below 650 °C. Most of the processes that grew the metal burn the ligands of Ru, Rh or Ir, and none confirms the model's growth from a chloride, or of a silicide or an aluminide. The model also missed our pass mark on published processes for Co, Cu, Ni, Pt, W and four nitrides, with no silicide or aluminide among them. They were listed beforehand, but the model was then changed after runs on closely related cycles, and a few weren't calculated. In rev-vdW-DF2 it grew the metal in 13 of 15 that did (7 if every adsorbate crowds every other, and 4 in RPBE), though two of those were only a Cu precursor's own decomposition. The count stayed at 13 until more of nitrogen's steps were added, which made it 14, but that came after these results had been seen, so the gain is no test. It grew the metal in just 2 of 12 more that had been set aside as poorer tests. It grew a conducting nitride in 2 of 10 that did, and only from 450 °C. Of 28 that gave an oxide, another nitride or nothing, it wrongly grew the conductor in 11 (4 with that crowding), and nothing in 14. With O₂ or O₃ as the only co-reactant, all 12 processes of Co, Cu, Ni and W really gave oxides, but it gave the metal in 7. It was off by a mean 122 K (23% of the absolute temperature; +89 K with its sign) in 11 lowest reported temperatures of growth, most of all on the nitrides, against 79 K for guessing their median. In 11 temperatures of decomposition, many only bounds and none on Cu or Ni, it was off by 264 K (51%; +264 K), or 135 K (26%; +84 K) with graphite, against 66 K. Those figures count as 650 °C the 2 that didn't grow below that, and the 7 that didn't decompose (1 with graphite)."], "members": [{"member": "Mo((CH3)3CN)2(N(CH3)2)2", "note": "No temperature can be given in RPBE. Any metal from the precursor by itself grows at this compound face's rates, though it would soon cover the face, so such growth may be false. The precursor's carbon has no sink in the model's main runs, so any that stays shuts the face, and limits the growth by assumption. A lack of deposition by the precursor alone, or a window's upper end, is therefore no sign that it's stable. In the other limit, if its carbon can also become graphite with no barrier, which may be too easy, the precursor alone first goes on depositing at 550 °C in rev-vdW-DF2. Only bare C atoms and chains become graphite, so any other fragments can jam the face, and delay that by over 100 K. Near or below the simulated amounts of N*, DFT's layers rebuild the face or react, so their saturation is unsure, and a real face may go on reacting.", "r²SCAN+rVV10": 923.0}, {"member": "Mo(C6H6)2", "note": "No temperature can be given in rev-vdW-DF2, r²SCAN+rVV10, optB88-vdW and RPBE. The precursor's carbon has no sink in the model's main runs, so any that stays shuts the face, and limits the growth by assumption. A lack of deposition by the precursor alone, or a window's upper end, is therefore no sign that it's stable. In the other limit, if its carbon can also become graphite with no barrier, which may be too easy, the precursor alone first goes on depositing at 525 °C in rev-vdW-DF2. Only bare C atoms and chains become graphite, so any other fragments can jam the face, and delay that by over 100 K."}, {"member": "Mo(CO)6", "note": "No temperature can be given in rev-vdW-DF2, r²SCAN+rVV10, optB88-vdW and RPBE. The precursor's carbon has no sink in the model's main runs, so any that stays shuts the face, and limits the growth by assumption. A lack of deposition by the precursor alone, or a window's upper end, is therefore no sign that it's stable. In the other limit, if its carbon can also become graphite with no barrier, which may be too easy, the precursor alone still stops up to 650 °C in rev-vdW-DF2. Other residues, or fragments that don't reach bare C, can still shut the face, so that is no sign of stability either."}, {"member": "Mo(N(CH3)2)4", "note": "No temperature can be given in RPBE. Perhaps lower in rev-vdW-DF2 and optB88-vdW. Any metal from the precursor by itself grows at this compound face's rates, though it would soon cover the face, so such growth may be false. The precursor's carbon has no sink in the model's main runs, so any that stays shuts the face, and limits the growth by assumption. A lack of deposition by the precursor alone, or a window's upper end, is therefore no sign that it's stable. In the other limit, if its carbon can also become graphite with no barrier, which may be too easy, the precursor alone first goes on depositing at 50 °C in rev-vdW-DF2. Only bare C atoms and chains become graphite, so any other fragments can jam the face, and delay that by over 100 K. Near or below the simulated amounts of N*, DFT's layers rebuild the face or react, so their saturation is unsure, and a real face may go on reacting.", "rev-vdW-DF2": 323.0, "r²SCAN+rVV10": 348.0, "optB88-vdW": 323.0}, {"member": "Mo(PF3)6", "note": "None up to 923 K in rev-vdW-DF2, r²SCAN+rVV10, optB88-vdW and RPBE."}, {"member": "MoBr4", "note": "None up to 923 K in r²SCAN+rVV10 and RPBE. Any metal from the precursor by itself grows at this compound face's rates, though it would soon cover the face, so such growth may be false. MoBr3 leaves as fast as its vapour pressure in the model allows at 400 °C in r²SCAN+rVV10. That rate is an upper bound, and the pressure can be several powers of ten off, so any etching, onset or end of growth there is unsure. Near or below the simulated amounts of Br*, DFT's layers rebuild the face or react, so their saturation is unsure, and a real face may go on reacting.", "rev-vdW-DF2": 648.0, "optB88-vdW": 698.0}, {"member": "MoCl4", "note": "None up to 923 K in rev-vdW-DF2, r²SCAN+rVV10, optB88-vdW and RPBE. Near or below the simulated amounts of Cl*, DFT's layers rebuild the face or react, so their saturation is unsure, and a real face may go on reacting."}, {"member": "MoCl5", "note": "None up to 923 K in rev-vdW-DF2, r²SCAN+rVV10, optB88-vdW and RPBE. Near or below the simulated amounts of Cl*, DFT's layers rebuild the face or react, so their saturation is unsure, and a real face may go on reacting."}, {"member": "MoF5", "note": "None up to 923 K in rev-vdW-DF2, r²SCAN+rVV10, optB88-vdW and RPBE. MoF4 leaves as fast as its vapour pressure in the model allows at 100 °C in rev-vdW-DF2; 150 °C in optB88-vdW. That rate is an upper bound, and the pressure can be several powers of ten off, so any etching, onset or end of growth there is unsure. Near or below the simulated amounts of F*, DFT's layers rebuild the face or react, so their saturation is unsure, and a real face may go on reacting."}, {"member": "MoF6", "note": "None up to 923 K in rev-vdW-DF2, r²SCAN+rVV10, optB88-vdW and RPBE. Near or below the simulated amounts of F*, DFT's layers rebuild the face or react, so their saturation is unsure, and a real face may go on reacting."}, {"member": "MoH2Cp2", "note": "No temperature can be given in r²SCAN+rVV10 and RPBE. With shared crowding, 748 K. Any metal from the precursor by itself grows at this compound face's rates, though it would soon cover the face, so such growth may be false. The precursor's carbon has no sink in the model's main runs, so any that stays shuts the face, and limits the growth by assumption. A lack of deposition by the precursor alone, or a window's upper end, is therefore no sign that it's stable. In the other limit, if its carbon can also become graphite with no barrier, which may be too easy, the precursor alone first goes on depositing at 450 °C in rev-vdW-DF2. Only bare C atoms and chains become graphite, so any other fragments can jam the face, and delay that by over 100 K."}, {"member": "MoI4", "note": "Any metal from the precursor by itself grows at this compound face's rates, though it would soon cover the face, so such growth may be false. MoI3 leaves as fast as its vapour pressure in the model allows at 425 °C in r²SCAN+rVV10. That rate is an upper bound, and the pressure can be several powers of ten off, so any etching, onset or end of growth there is unsure. In rev-vdW-DF2 MoI4's dose is over 10,000 times its vapour pressure at 50 to 75 °C, so it would probably just condense there. The model doesn't let it, so any growth there may be false. Near or below the simulated amounts of I*, DFT's layers rebuild the face or react, so their saturation is unsure, and a real face may go on reacting.", "rev-vdW-DF2": 423.0, "r²SCAN+rVV10": 498.0, "optB88-vdW": 423.0}, {"member": "MoO2Br2", "note": "None up to 923 K in rev-vdW-DF2, r²SCAN+rVV10, optB88-vdW and RPBE. MoOBr3 or SiO leaves as fast as its vapour pressure in the model allows at 575 °C in rev-vdW-DF2; 75 °C in optB88-vdW. That rate is an upper bound, and the pressure can be several powers of ten off, so any etching, onset or end of growth there is unsure. Near or below the simulated amounts of O*, DFT's layers rebuild the face or react, so their saturation is unsure, and a real face may go on reacting."}, {"member": "MoO2Cl2", "note": "None up to 923 K in rev-vdW-DF2, r²SCAN+rVV10, optB88-vdW and RPBE. Near or below the simulated amounts of O*, DFT's layers rebuild the face or react, so their saturation is unsure, and a real face may go on reacting."}, {"member": "MoOCl4", "note": "None up to 923 K in rev-vdW-DF2, r²SCAN+rVV10, optB88-vdW and RPBE. Near or below the simulated amounts of Cl* and O*, DFT's layers rebuild the face or react, so their saturation is unsure, and a real face may go on reacting."}]}, {"quantity": "the lowest temperature at which one dose of the precursor by itself leaves a C atom a nm² in broken ligands, in K", "methods_and_checks": ["Our own mean-field simulations of thermal ALD on one face of the film, every 25 °C from 50 to 650 °C, with rate constants from plane-wave DFT: rev-vdW-DF2's structures and vibrations, and each functional's single points. Doses are 10 Pa of the precursor for 2 s and 100 Pa of each co-reactant for 10 s. optB88-vdW is close kin to rev-vdW-DF2, and RPBE has no dispersion, which can give a molecule a false barrier to landing. The model has only the film's own surface and buries free carbon only where a quantity says so, so it can miss the decomposition that ends a real window. It assumes that by-products never return, so that an uphill cycle can run, that a dose of Si or B limits itself, and that just one layer of a compound film can react in a cycle, and mixes freely. It also assumes that H and a co-reactant's own species don't crowd the precursor's, though in DFT's layers they do. Many windows rest on that, so a note gives rev-vdW-DF2's value with shared crowding where it differs. Each cycle has its own list of steps, whose choice can change a carbon-bearing precursor's growth hundreds of times, and decide whether there is any. A full layer can jam, since a step's products need their whole size in it, which can give a false lack of growth. Growth can be very sensitive to those sizes: making one residue 7% smaller cut one cycle's a hundredfold, and giving fragments that differ only in H their own sizes, in place of one, moved some onsets by over 200 K, in several functionals alike. Growth counts as the film's where it's near its composition, the precursor doesn't go on depositing with its residues, and no one foreign solid stays favoured, with over one atom a nm² of its foreign elements on the face, through all the doses (in unlimited growth, the precursor's) of the last cycle, or of most of the last ones where they swing. One usually is after some dose, so a real film may be impure. Growth doesn't count as self-limited where a longer dose of the precursor, or of a co-reactant with Al or Zn, was found to raise the deposit steeply, to several layers. All four functionals put every checked deposition from a halide, a carbonyl or RuO4 too far uphill, by about half of its enthalpy's mean size, so a lack of growth, or etching, may be false even where they agree. This model missed our pass mark against published processes (70% of each outcome right, and temperatures within 50 K, better than guessing their median and 75% in order). So did an earlier version, whose cases guided its changes. It ran at its own doses, on flat faces, and is fitted to no case, but wasn't built blind to any. Growth counted, self-limited or not, at any temperature that the paper tried, unless one foreign solid stayed favoured. The figures are rev-vdW-DF2's. Its new cases are too few for a pass. Of 6 processes that grew the metal, it grew it in 3, but all of those are just old cases with one more dose. In 6 that grew an oxide or a nitride, it grew no metal, but nothing else either. For 7 precursors, its temperatures of decomposition were a mean 219 K from the published ones (42% of the absolute temperature; +162 K with its sign), or 120 K (23%; +40 K) if their carbon can become graphite, against 85 K for guessing their median. Many of the published ones are only upper bounds, and one is disputed. On the old cases, which are no test of the changes, it grew the metal in 19 of the 24 that did (RPBE in 4, and rev-vdW-DF2 in 2 if every adsorbate crowds every other), and wrongly in 3 of the 11 that didn't. It was off by 78 K (16%; +58 K) in 18 lowest reported temperatures of growth, against 47 K for guessing, and by 267 K (50%; +255 K) in 8 of decomposition, or 126 K (24%; +37 K) with graphite, against 86 K. Temperatures outside 50 to 650 °C count as those ends, and without graphite 9 of the 15 precursors didn't decompose below 650 °C. Most of the processes that grew the metal burn the ligands of Ru, Rh or Ir, and none confirms the model's growth from a chloride, or of a silicide or an aluminide. The model also missed our pass mark on published processes for Co, Cu, Ni, Pt, W and four nitrides, with no silicide or aluminide among them. They were listed beforehand, but the model was then changed after runs on closely related cycles, and a few weren't calculated. In rev-vdW-DF2 it grew the metal in 13 of 15 that did (7 if every adsorbate crowds every other, and 4 in RPBE), though two of those were only a Cu precursor's own decomposition. The count stayed at 13 until more of nitrogen's steps were added, which made it 14, but that came after these results had been seen, so the gain is no test. It grew the metal in just 2 of 12 more that had been set aside as poorer tests. It grew a conducting nitride in 2 of 10 that did, and only from 450 °C. Of 28 that gave an oxide, another nitride or nothing, it wrongly grew the conductor in 11 (4 with that crowding), and nothing in 14. With O₂ or O₃ as the only co-reactant, all 12 processes of Co, Cu, Ni and W really gave oxides, but it gave the metal in 7. It was off by a mean 122 K (23% of the absolute temperature; +89 K with its sign) in 11 lowest reported temperatures of growth, most of all on the nitrides, against 79 K for guessing their median. In 11 temperatures of decomposition, many only bounds and none on Cu or Ni, it was off by 264 K (51%; +264 K), or 135 K (26%; +84 K) with graphite, against 66 K. Those figures count as 650 °C the 2 that didn't grow below that, and the 7 that didn't decompose (1 with graphite)."], "members": [{"member": "Mo((CH3)3CN)2(N(CH3)2)2", "note": "None up to 923 K in RPBE. Perhaps lower in rev-vdW-DF2, r²SCAN+rVV10 and optB88-vdW. Any metal from the precursor by itself grows at this compound face's rates, though it would soon cover the face, so such growth may be false. The precursor's carbon has no sink in the model's main runs, so any that stays shuts the face, and limits the growth by assumption. A lack of deposition by the precursor alone, or a window's upper end, is therefore no sign that it's stable. In the other limit, if its carbon can also become graphite with no barrier, which may be too easy, the precursor alone first goes on depositing at 550 °C in rev-vdW-DF2. Only bare C atoms and chains become graphite, so any other fragments can jam the face, and delay that by over 100 K. Near or below the simulated amounts of N*, DFT's layers rebuild the face or react, so their saturation is unsure, and a real face may go on reacting.", "r²SCAN+rVV10": 323.0, "optB88-vdW": 323.0}, {"member": "Mo(C6H6)2", "note": "None up to 923 K in RPBE. The precursor's carbon has no sink in the model's main runs, so any that stays shuts the face, and limits the growth by assumption. A lack of deposition by the precursor alone, or a window's upper end, is therefore no sign that it's stable. In the other limit, if its carbon can also become graphite with no barrier, which may be too easy, the precursor alone first goes on depositing at 525 °C in rev-vdW-DF2. Only bare C atoms and chains become graphite, so any other fragments can jam the face, and delay that by over 100 K.", "r²SCAN+rVV10": 423.0, "optB88-vdW": 598.0}, {"member": "Mo(CO)6", "note": "None up to 923 K in rev-vdW-DF2, r²SCAN+rVV10, optB88-vdW and RPBE. The precursor's carbon has no sink in the model's main runs, so any that stays shuts the face, and limits the growth by assumption. A lack of deposition by the precursor alone, or a window's upper end, is therefore no sign that it's stable. In the other limit, if its carbon can also become graphite with no barrier, which may be too easy, the precursor alone still stops up to 650 °C in rev-vdW-DF2. Other residues, or fragments that don't reach bare C, can still shut the face, so that is no sign of stability either."}, {"member": "Mo(N(CH3)2)4", "note": "None up to 923 K in RPBE. Perhaps lower in rev-vdW-DF2, r²SCAN+rVV10 and optB88-vdW. With shared crowding, none. Any metal from the precursor by itself grows at this compound face's rates, though it would soon cover the face, so such growth may be false. The precursor's carbon has no sink in the model's main runs, so any that stays shuts the face, and limits the growth by assumption. A lack of deposition by the precursor alone, or a window's upper end, is therefore no sign that it's stable. In the other limit, if its carbon can also become graphite with no barrier, which may be too easy, the precursor alone first goes on depositing at 50 °C in rev-vdW-DF2. Only bare C atoms and chains become graphite, so any other fragments can jam the face, and delay that by over 100 K. Near or below the simulated amounts of N*, DFT's layers rebuild the face or react, so their saturation is unsure, and a real face may go on reacting.", "r²SCAN+rVV10": 323.0, "optB88-vdW": 323.0}, {"member": "MoH2Cp2", "note": "None up to 923 K in RPBE. Perhaps lower in rev-vdW-DF2, r²SCAN+rVV10 and optB88-vdW. Any metal from the precursor by itself grows at this compound face's rates, though it would soon cover the face, so such growth may be false. The precursor's carbon has no sink in the model's main runs, so any that stays shuts the face, and limits the growth by assumption. A lack of deposition by the precursor alone, or a window's upper end, is therefore no sign that it's stable. In the other limit, if its carbon can also become graphite with no barrier, which may be too easy, the precursor alone first goes on depositing at 450 °C in rev-vdW-DF2. Only bare C atoms and chains become graphite, so any other fragments can jam the face, and delay that by over 100 K.", "r²SCAN+rVV10": 323.0, "optB88-vdW": 323.0}]}, {"quantity": "the lowest temperature at which the precursor by itself goes on depositing if its carbon can also become graphite with no barrier, in K", "methods_and_checks": ["Our own mean-field simulations of thermal ALD on one face of the film, every 25 °C from 50 to 650 °C, with rate constants from plane-wave DFT: rev-vdW-DF2's structures and vibrations, and each functional's single points. Doses are 10 Pa of the precursor for 2 s and 100 Pa of each co-reactant for 10 s. optB88-vdW is close kin to rev-vdW-DF2, and RPBE has no dispersion, which can give a molecule a false barrier to landing. The model has only the film's own surface and buries free carbon only where a quantity says so, so it can miss the decomposition that ends a real window. It assumes that by-products never return, so that an uphill cycle can run, that a dose of Si or B limits itself, and that just one layer of a compound film can react in a cycle, and mixes freely. It also assumes that H and a co-reactant's own species don't crowd the precursor's, though in DFT's layers they do. Many windows rest on that, so a note gives rev-vdW-DF2's value with shared crowding where it differs. Each cycle has its own list of steps, whose choice can change a carbon-bearing precursor's growth hundreds of times, and decide whether there is any. A full layer can jam, since a step's products need their whole size in it, which can give a false lack of growth. Growth can be very sensitive to those sizes: making one residue 7% smaller cut one cycle's a hundredfold, and giving fragments that differ only in H their own sizes, in place of one, moved some onsets by over 200 K, in several functionals alike. Growth counts as the film's where it's near its composition, the precursor doesn't go on depositing with its residues, and no one foreign solid stays favoured, with over one atom a nm² of its foreign elements on the face, through all the doses (in unlimited growth, the precursor's) of the last cycle, or of most of the last ones where they swing. One usually is after some dose, so a real film may be impure. Growth doesn't count as self-limited where a longer dose of the precursor, or of a co-reactant with Al or Zn, was found to raise the deposit steeply, to several layers. All four functionals put every checked deposition from a halide, a carbonyl or RuO4 too far uphill, by about half of its enthalpy's mean size, so a lack of growth, or etching, may be false even where they agree. This model missed our pass mark against published processes (70% of each outcome right, and temperatures within 50 K, better than guessing their median and 75% in order). So did an earlier version, whose cases guided its changes. It ran at its own doses, on flat faces, and is fitted to no case, but wasn't built blind to any. Growth counted, self-limited or not, at any temperature that the paper tried, unless one foreign solid stayed favoured. The figures are rev-vdW-DF2's. Its new cases are too few for a pass. Of 6 processes that grew the metal, it grew it in 3, but all of those are just old cases with one more dose. In 6 that grew an oxide or a nitride, it grew no metal, but nothing else either. For 7 precursors, its temperatures of decomposition were a mean 219 K from the published ones (42% of the absolute temperature; +162 K with its sign), or 120 K (23%; +40 K) if their carbon can become graphite, against 85 K for guessing their median. Many of the published ones are only upper bounds, and one is disputed. On the old cases, which are no test of the changes, it grew the metal in 19 of the 24 that did (RPBE in 4, and rev-vdW-DF2 in 2 if every adsorbate crowds every other), and wrongly in 3 of the 11 that didn't. It was off by 78 K (16%; +58 K) in 18 lowest reported temperatures of growth, against 47 K for guessing, and by 267 K (50%; +255 K) in 8 of decomposition, or 126 K (24%; +37 K) with graphite, against 86 K. Temperatures outside 50 to 650 °C count as those ends, and without graphite 9 of the 15 precursors didn't decompose below 650 °C. Most of the processes that grew the metal burn the ligands of Ru, Rh or Ir, and none confirms the model's growth from a chloride, or of a silicide or an aluminide. The model also missed our pass mark on published processes for Co, Cu, Ni, Pt, W and four nitrides, with no silicide or aluminide among them. They were listed beforehand, but the model was then changed after runs on closely related cycles, and a few weren't calculated. In rev-vdW-DF2 it grew the metal in 13 of 15 that did (7 if every adsorbate crowds every other, and 4 in RPBE), though two of those were only a Cu precursor's own decomposition. The count stayed at 13 until more of nitrogen's steps were added, which made it 14, but that came after these results had been seen, so the gain is no test. It grew the metal in just 2 of 12 more that had been set aside as poorer tests. It grew a conducting nitride in 2 of 10 that did, and only from 450 °C. Of 28 that gave an oxide, another nitride or nothing, it wrongly grew the conductor in 11 (4 with that crowding), and nothing in 14. With O₂ or O₃ as the only co-reactant, all 12 processes of Co, Cu, Ni and W really gave oxides, but it gave the metal in 7. It was off by a mean 122 K (23% of the absolute temperature; +89 K with its sign) in 11 lowest reported temperatures of growth, most of all on the nitrides, against 79 K for guessing their median. In 11 temperatures of decomposition, many only bounds and none on Cu or Ni, it was off by 264 K (51%; +264 K), or 135 K (26%; +84 K) with graphite, against 66 K. Those figures count as 650 °C the 2 that didn't grow below that, and the 7 that didn't decompose (1 with graphite)."], "members": [{"member": "Mo((CH3)3CN)2(N(CH3)2)2", "note": "No temperature can be given in RPBE. Any metal from the precursor by itself grows at this compound face's rates, though it would soon cover the face, so such growth may be false. The precursor's carbon has no sink in the model's main runs, so any that stays shuts the face, and limits the growth by assumption. A lack of deposition by the precursor alone, or a window's upper end, is therefore no sign that it's stable. In the other limit, if its carbon can also become graphite with no barrier, which may be too easy, the precursor alone first goes on depositing at 550 °C in rev-vdW-DF2. Only bare C atoms and chains become graphite, so any other fragments can jam the face, and delay that by over 100 K. Near or below the simulated amounts of N*, DFT's layers rebuild the face or react, so their saturation is unsure, and a real face may go on reacting.", "r²SCAN+rVV10": 923.0}, {"member": "Mo(C6H6)2", "note": "No temperature can be given in RPBE. The precursor's carbon has no sink in the model's main runs, so any that stays shuts the face, and limits the growth by assumption. A lack of deposition by the precursor alone, or a window's upper end, is therefore no sign that it's stable. In the other limit, if its carbon can also become graphite with no barrier, which may be too easy, the precursor alone first goes on depositing at 525 °C in rev-vdW-DF2. Only bare C atoms and chains become graphite, so any other fragments can jam the face, and delay that by over 100 K."}, {"member": "Mo(CO)6", "note": "No temperature can be given in rev-vdW-DF2, r²SCAN+rVV10, optB88-vdW and RPBE. The precursor's carbon has no sink in the model's main runs, so any that stays shuts the face, and limits the growth by assumption. A lack of deposition by the precursor alone, or a window's upper end, is therefore no sign that it's stable. In the other limit, if its carbon can also become graphite with no barrier, which may be too easy, the precursor alone still stops up to 650 °C in rev-vdW-DF2. Other residues, or fragments that don't reach bare C, can still shut the face, so that is no sign of stability either."}, {"member": "Mo(N(CH3)2)4", "note": "No temperature can be given in RPBE. Perhaps lower in rev-vdW-DF2 and optB88-vdW. Any metal from the precursor by itself grows at this compound face's rates, though it would soon cover the face, so such growth may be false. The precursor's carbon has no sink in the model's main runs, so any that stays shuts the face, and limits the growth by assumption. A lack of deposition by the precursor alone, or a window's upper end, is therefore no sign that it's stable. In the other limit, if its carbon can also become graphite with no barrier, which may be too easy, the precursor alone first goes on depositing at 50 °C in rev-vdW-DF2. Only bare C atoms and chains become graphite, so any other fragments can jam the face, and delay that by over 100 K. Near or below the simulated amounts of N*, DFT's layers rebuild the face or react, so their saturation is unsure, and a real face may go on reacting.", "rev-vdW-DF2": 323.0, "r²SCAN+rVV10": 348.0, "optB88-vdW": 323.0}, {"member": "MoH2Cp2", "note": "No temperature can be given in RPBE. Any metal from the precursor by itself grows at this compound face's rates, though it would soon cover the face, so such growth may be false. The precursor's carbon has no sink in the model's main runs, so any that stays shuts the face, and limits the growth by assumption. A lack of deposition by the precursor alone, or a window's upper end, is therefore no sign that it's stable. In the other limit, if its carbon can also become graphite with no barrier, which may be too easy, the precursor alone first goes on depositing at 450 °C in rev-vdW-DF2. Only bare C atoms and chains become graphite, so any other fragments can jam the face, and delay that by over 100 K.", "optB88-vdW": 698.0}]}, {"quantity": "the width of the film's window of self-limited growth up to 400 °C, in K (25 for each temperature in it)", "methods_and_checks": ["Our own mean-field simulations of thermal ALD on one face of the film, every 25 °C from 50 to 650 °C, with rate constants from plane-wave DFT: rev-vdW-DF2's structures and vibrations, and each functional's single points. Doses are 10 Pa of the precursor for 2 s and 100 Pa of each co-reactant for 10 s. optB88-vdW is close kin to rev-vdW-DF2, and RPBE has no dispersion, which can give a molecule a false barrier to landing. The model has only the film's own surface and buries free carbon only where a quantity says so, so it can miss the decomposition that ends a real window. It assumes that by-products never return, so that an uphill cycle can run, that a dose of Si or B limits itself, and that just one layer of a compound film can react in a cycle, and mixes freely. It also assumes that H and a co-reactant's own species don't crowd the precursor's, though in DFT's layers they do. Many windows rest on that, so a note gives rev-vdW-DF2's value with shared crowding where it differs. Each cycle has its own list of steps, whose choice can change a carbon-bearing precursor's growth hundreds of times, and decide whether there is any. A full layer can jam, since a step's products need their whole size in it, which can give a false lack of growth. Growth can be very sensitive to those sizes: making one residue 7% smaller cut one cycle's a hundredfold, and giving fragments that differ only in H their own sizes, in place of one, moved some onsets by over 200 K, in several functionals alike. Growth counts as the film's where it's near its composition, the precursor doesn't go on depositing with its residues, and no one foreign solid stays favoured, with over one atom a nm² of its foreign elements on the face, through all the doses (in unlimited growth, the precursor's) of the last cycle, or of most of the last ones where they swing. One usually is after some dose, so a real film may be impure. Growth doesn't count as self-limited where a longer dose of the precursor, or of a co-reactant with Al or Zn, was found to raise the deposit steeply, to several layers. All four functionals put every checked deposition from a halide, a carbonyl or RuO4 too far uphill, by about half of its enthalpy's mean size, so a lack of growth, or etching, may be false even where they agree. This model missed our pass mark against published processes (70% of each outcome right, and temperatures within 50 K, better than guessing their median and 75% in order). So did an earlier version, whose cases guided its changes. It ran at its own doses, on flat faces, and is fitted to no case, but wasn't built blind to any. Growth counted, self-limited or not, at any temperature that the paper tried, unless one foreign solid stayed favoured. The figures are rev-vdW-DF2's. Its new cases are too few for a pass. Of 6 processes that grew the metal, it grew it in 3, but all of those are just old cases with one more dose. In 6 that grew an oxide or a nitride, it grew no metal, but nothing else either. For 7 precursors, its temperatures of decomposition were a mean 219 K from the published ones (42% of the absolute temperature; +162 K with its sign), or 120 K (23%; +40 K) if their carbon can become graphite, against 85 K for guessing their median. Many of the published ones are only upper bounds, and one is disputed. On the old cases, which are no test of the changes, it grew the metal in 19 of the 24 that did (RPBE in 4, and rev-vdW-DF2 in 2 if every adsorbate crowds every other), and wrongly in 3 of the 11 that didn't. It was off by 78 K (16%; +58 K) in 18 lowest reported temperatures of growth, against 47 K for guessing, and by 267 K (50%; +255 K) in 8 of decomposition, or 126 K (24%; +37 K) with graphite, against 86 K. Temperatures outside 50 to 650 °C count as those ends, and without graphite 9 of the 15 precursors didn't decompose below 650 °C. Most of the processes that grew the metal burn the ligands of Ru, Rh or Ir, and none confirms the model's growth from a chloride, or of a silicide or an aluminide. The model also missed our pass mark on published processes for Co, Cu, Ni, Pt, W and four nitrides, with no silicide or aluminide among them. They were listed beforehand, but the model was then changed after runs on closely related cycles, and a few weren't calculated. In rev-vdW-DF2 it grew the metal in 13 of 15 that did (7 if every adsorbate crowds every other, and 4 in RPBE), though two of those were only a Cu precursor's own decomposition. The count stayed at 13 until more of nitrogen's steps were added, which made it 14, but that came after these results had been seen, so the gain is no test. It grew the metal in just 2 of 12 more that had been set aside as poorer tests. It grew a conducting nitride in 2 of 10 that did, and only from 450 °C. Of 28 that gave an oxide, another nitride or nothing, it wrongly grew the conductor in 11 (4 with that crowding), and nothing in 14. With O₂ or O₃ as the only co-reactant, all 12 processes of Co, Cu, Ni and W really gave oxides, but it gave the metal in 7. It was off by a mean 122 K (23% of the absolute temperature; +89 K with its sign) in 11 lowest reported temperatures of growth, most of all on the nitrides, against 79 K for guessing their median. In 11 temperatures of decomposition, many only bounds and none on Cu or Ni, it was off by 264 K (51%; +264 K), or 135 K (26%; +84 K) with graphite, against 66 K. Those figures count as 650 °C the 2 that didn't grow below that, and the 7 that didn't decompose (1 with graphite)."], "members": [{"member": "Mo((CH3)3CN)2(N(CH3)2)2", "note": "Any metal from the precursor by itself grows at this compound face's rates, though it would soon cover the face, so such growth may be false. The precursor's carbon has no sink in the model's main runs, so any that stays shuts the face, and limits the growth by assumption. A lack of deposition by the precursor alone, or a window's upper end, is therefore no sign that it's stable. In the other limit, if its carbon can also become graphite with no barrier, which may be too easy, the precursor alone first goes on depositing at 550 °C in rev-vdW-DF2. Only bare C atoms and chains become graphite, so any other fragments can jam the face, and delay that by over 100 K. Near or below the simulated amounts of N*, DFT's layers rebuild the face or react, so their saturation is unsure, and a real face may go on reacting.", "rev-vdW-DF2": 0.0, "r²SCAN+rVV10": 0.0, "optB88-vdW": 0.0, "RPBE": 0.0}, {"member": "Mo(C6H6)2", "note": "The precursor's carbon has no sink in the model's main runs, so any that stays shuts the face, and limits the growth by assumption. A lack of deposition by the precursor alone, or a window's upper end, is therefore no sign that it's stable. In the other limit, if its carbon can also become graphite with no barrier, which may be too easy, the precursor alone first goes on depositing at 525 °C in rev-vdW-DF2. Only bare C atoms and chains become graphite, so any other fragments can jam the face, and delay that by over 100 K. ", "rev-vdW-DF2": 0.0, "r²SCAN+rVV10": 0.0, "optB88-vdW": 0.0, "RPBE": 0.0}, {"member": "Mo(CO)6", "note": "The precursor's carbon has no sink in the model's main runs, so any that stays shuts the face, and limits the growth by assumption. A lack of deposition by the precursor alone, or a window's upper end, is therefore no sign that it's stable. In the other limit, if its carbon can also become graphite with no barrier, which may be too easy, the precursor alone still stops up to 650 °C in rev-vdW-DF2. Other residues, or fragments that don't reach bare C, can still shut the face, so that is no sign of stability either.", "rev-vdW-DF2": 0.0, "r²SCAN+rVV10": 0.0, "optB88-vdW": 0.0, "RPBE": 0.0}, {"member": "Mo(N(CH3)2)4", "note": "Any metal from the precursor by itself grows at this compound face's rates, though it would soon cover the face, so such growth may be false. The precursor's carbon has no sink in the model's main runs, so any that stays shuts the face, and limits the growth by assumption. A lack of deposition by the precursor alone, or a window's upper end, is therefore no sign that it's stable. In the other limit, if its carbon can also become graphite with no barrier, which may be too easy, the precursor alone first goes on depositing at 50 °C in rev-vdW-DF2. Only bare C atoms and chains become graphite, so any other fragments can jam the face, and delay that by over 100 K. Near or below the simulated amounts of N*, DFT's layers rebuild the face or react, so their saturation is unsure, and a real face may go on reacting.", "rev-vdW-DF2": 0.0, "r²SCAN+rVV10": 0.0, "optB88-vdW": 0.0, "RPBE": 0.0}, {"member": "Mo(PF3)6", "rev-vdW-DF2": 0.0, "r²SCAN+rVV10": 0.0, "optB88-vdW": 0.0, "RPBE": 0.0}, {"member": "MoBr4", "note": "Any metal from the precursor by itself grows at this compound face's rates, though it would soon cover the face, so such growth may be false. MoBr3 leaves as fast as its vapour pressure in the model allows at 400 °C in r²SCAN+rVV10. That rate is an upper bound, and the pressure can be several powers of ten off, so any etching, onset or end of growth there is unsure. Up to 400 °C the film is etched as MoBr3 in only some functionals (400 °C in RPBE), so that may be their error. At 400 °C that gas's vapour pressure is about 1e-4 Pa in rev-vdW-DF2, 1e-5 Pa in r²SCAN+rVV10, 1e-4 Pa in optB88-vdW and 1e8 Pa in RPBE. Near or below the simulated amounts of Br*, DFT's layers rebuild the face or react, so their saturation is unsure, and a real face may go on reacting.", "rev-vdW-DF2": 0.0, "r²SCAN+rVV10": 0.0, "optB88-vdW": 0.0, "RPBE": 0.0}, {"member": "MoCl4", "note": "Near or below the simulated amounts of Cl*, DFT's layers rebuild the face or react, so their saturation is unsure, and a real face may go on reacting.", "rev-vdW-DF2": 0.0, "r²SCAN+rVV10": 0.0, "optB88-vdW": 0.0, "RPBE": 0.0}, {"member": "MoCl5", "note": "MoCl4 leaves as fast as its vapour pressure in the model allows at 50 °C in optB88-vdW. That rate is an upper bound, and the pressure can be several powers of ten off, so any etching, onset or end of growth there is unsure. In rev-vdW-DF2 at 400 °C a dose converts or removes nearly all of the main solid in the one layer within reach, so with a deeper reach it might go on. Near or below the simulated amounts of Cl*, DFT's layers rebuild the face or react, so their saturation is unsure, and a real face may go on reacting.", "rev-vdW-DF2": 0.0, "r²SCAN+rVV10": 0.0, "optB88-vdW": 0.0, "RPBE": 0.0}, {"member": "MoF5", "note": "MoF4 leaves as fast as its vapour pressure in the model allows at 100 °C in rev-vdW-DF2; 150 °C in optB88-vdW. That rate is an upper bound, and the pressure can be several powers of ten off, so any etching, onset or end of growth there is unsure. Near or below the simulated amounts of F*, DFT's layers rebuild the face or react, so their saturation is unsure, and a real face may go on reacting.", "rev-vdW-DF2": 0.0, "r²SCAN+rVV10": 0.0, "optB88-vdW": 0.0, "RPBE": 0.0}, {"member": "MoF6", "note": "Near or below the simulated amounts of F*, DFT's layers rebuild the face or react, so their saturation is unsure, and a real face may go on reacting.", "rev-vdW-DF2": 0.0, "r²SCAN+rVV10": 0.0, "optB88-vdW": 0.0, "RPBE": 0.0}, {"member": "MoH2Cp2", "note": "Any metal from the precursor by itself grows at this compound face's rates, though it would soon cover the face, so such growth may be false. The precursor's carbon has no sink in the model's main runs, so any that stays shuts the face, and limits the growth by assumption. A lack of deposition by the precursor alone, or a window's upper end, is therefore no sign that it's stable. In the other limit, if its carbon can also become graphite with no barrier, which may be too easy, the precursor alone first goes on depositing at 450 °C in rev-vdW-DF2. Only bare C atoms and chains become graphite, so any other fragments can jam the face, and delay that by over 100 K.", "rev-vdW-DF2": 0.0, "r²SCAN+rVV10": 0.0, "optB88-vdW": 0.0, "RPBE": 0.0}, {"member": "MoI4", "note": "Any metal from the precursor by itself grows at this compound face's rates, though it would soon cover the face, so such growth may be false. MoI3 leaves as fast as its vapour pressure in the model allows at 425 °C in r²SCAN+rVV10. That rate is an upper bound, and the pressure can be several powers of ten off, so any etching, onset or end of growth there is unsure. In rev-vdW-DF2 MoI4's dose is over 10,000 times its vapour pressure at 50 to 75 °C, so it would probably just condense there. The model doesn't let it, so any growth there may be false. Near or below the simulated amounts of I*, DFT's layers rebuild the face or react, so their saturation is unsure, and a real face may go on reacting.", "rev-vdW-DF2": 0.0, "r²SCAN+rVV10": 0.0, "optB88-vdW": 0.0, "RPBE": 0.0}, {"member": "MoO2Br2", "note": "MoOBr3 or SiO leaves as fast as its vapour pressure in the model allows at 550 to 625 °C in rev-vdW-DF2; 75 and 550 to 600 °C in optB88-vdW. That rate is an upper bound, and the pressure can be several powers of ten off, so any etching, onset or end of growth there is unsure. Near or below the simulated amounts of O*, DFT's layers rebuild the face or react, so their saturation is unsure, and a real face may go on reacting.", "rev-vdW-DF2": 0.0, "r²SCAN+rVV10": 0.0, "optB88-vdW": 0.0, "RPBE": 0.0}, {"member": "MoO2Cl2", "note": "Near or below the simulated amounts of O*, DFT's layers rebuild the face or react, so their saturation is unsure, and a real face may go on reacting.", "rev-vdW-DF2": 0.0, "r²SCAN+rVV10": 0.0, "optB88-vdW": 0.0, "RPBE": 0.0}, {"member": "MoOCl4", "note": "SiO leaves as fast as its vapour pressure in the model allows at 625 to 650 °C in optB88-vdW. That rate is an upper bound, and the pressure can be several powers of ten off, so any etching, onset or end of growth there is unsure. Near or below the simulated amounts of Cl* and O*, DFT's layers rebuild the face or react, so their saturation is unsure, and a real face may go on reacting.", "rev-vdW-DF2": 0.0, "r²SCAN+rVV10": 0.0, "optB88-vdW": 0.0, "RPBE": 0.0}], "agreement": {"margin": 25.0, "all methods but RPBE": {"on_each_member's_sign": {"agree": 0, "disagree": 0, "too_close_to_tell": 15}, "on_each_pair's_order": {"agree": 0, "disagree": 0, "too_close_to_tell": 105}}, "all methods": {"on_each_member's_sign": {"agree": 0, "disagree": 0, "too_close_to_tell": 15}, "on_each_pair's_order": {"agree": 0, "disagree": 0, "too_close_to_tell": 105}}, "r²SCAN+rVV10 against rev-vdW-DF2": {"on_each_member's_sign": {"agree": 0, "disagree": 0, "too_close_to_tell": 15}, "on_each_pair's_order": {"agree": 0, "disagree": 0, "too_close_to_tell": 105}, "mean_difference": 0.0, "mean_absolute_difference_as_percent_of_the_mean_size": null, "mean_absolute_difference_in_changes_between_members_as_percent_of_their_mean_size": null}, "optB88-vdW against rev-vdW-DF2": {"on_each_member's_sign": {"agree": 0, "disagree": 0, "too_close_to_tell": 15}, "on_each_pair's_order": {"agree": 0, "disagree": 0, "too_close_to_tell": 105}, "mean_difference": 0.0, "mean_absolute_difference_as_percent_of_the_mean_size": null, "mean_absolute_difference_in_changes_between_members_as_percent_of_their_mean_size": null}, "RPBE against rev-vdW-DF2": {"on_each_member's_sign": {"agree": 0, "disagree": 0, "too_close_to_tell": 15}, "on_each_pair's_order": {"agree": 0, "disagree": 0, "too_close_to_tell": 105}, "mean_difference": 0.0, "mean_absolute_difference_as_percent_of_the_mean_size": null, "mean_absolute_difference_in_changes_between_members_as_percent_of_their_mean_size": null}}}]}